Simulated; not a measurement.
{"subject": "Diffusion of Ta along the coincidence interface of Mo(110) with β-Si3N4(0001)", "series": ["Solutes and the host's own atoms diffusing along the coincidence interface of Mo(110) with β-Si3N4(0001), in which the moving element changes", "Diffusion of Ta along interfaces of Mo (bcc), in which the liner or cap changes"], "method": "Plane-wave PAW r²SCAN, at a cutoff of 510 eV, with no spin–orbit coupling, zero-point energy, tunnelling or entropy. The periodic cell has 202 sites and one defect, 7.7 Å from its images. Its size is fixed, as are the atoms at its second interface, 13.0 Å away through the Mo and 12.1 Å on the other side. The perfect crystal's cell has 128 sites, and meshes that are about as dense. A learned potential proposed the defect's forms and the hops between them, some of several atoms at once, from 4.5 Å into the Mo, where heights are negative, to 1.0 Å beyond the interface. The guest wasn't tried on the sites of the Si3N4 or inside that, where it may lie lower. An optimiser of ours then relaxed on r²SCAN's forces the forms that might be lowest, and the forms and saddles of the lowest routes, aiming at 0.03 eV/Å, on 3 k-points and with a Gaussian smearing of 0.25 eV. Those runs had no spin. It passed by those of the host's hops that the potential, corrected by the case's DFT results, put about 0.3 eV or more under their route's top. For some lesser hop it found only a path that stays under the route's top, and no saddle. Hops in which atoms pass from site to site in a ring round the cell were left out. Each relaxed hop was traced from end to end, in steps that move no atom by more than about 1 Å, so a short one may have no points but its ends and its top. No frequencies were calculated. Each energy is a single point on 24 k-points, with a search for lower electronic states, extrapolated from a smearing of 0.15 eV. There the program solves a few k-points and interpolates to the rest, and the search's trials take a coarser mesh. The other methods are such single points on r²SCAN's deciding structures, on 24 k-points, scaled to their own volume of Mo: PBEsol (480 eV, lengths × 0.9932) and RPBE (480 eV, lengths × 1.008). Lengths, charges and moments are r²SCAN's. A route is a chain of hops that carries Ta on without end, at least partly along the named direction, and its migration barrier is its highest point over that defect's lowest form. A guest and its vacancy or extra atom travel together, within about half the cell's width, so routes on which they part are left out. Each activation energy counts from the lowest state in its own cell, so where the interface binds the mover it can have a higher one than the crystal and still carry more. An activation energy adds the cost of forming that defect from the lowest state of Ta in the same cell, with the host's atoms taken from or given to the perfect crystal.", "known_errors": "In random cases without a gap, a second search, twice as hard and on another potential, changed the easiest direction's value by 0.03 eV on average (2% of the mean value), and by over 0.1 eV in 4 of 32, and the other direction's by 0.02 eV on average (1% of the mean value), and by over 0.1 eV in 3 of 32. In tests, mostly of metals' grain boundaries, a new search in a cell of about twice the area changed the easiest direction's value by 0.15 eV on average (8% of the mean value), and by over 0.1 eV in 7 of 12, and the other direction's by 0.13 eV on average (6% of the mean value), and by over 0.1 eV in 3 of 11. One ordered boundary or interface at 0 K isn't a real one, which is more disordered and has many routes.", "lab_check": "This sort missed its lab check, of activation energies along wires' interfaces. Differences between liners or caps were off by 0.39 eV, or 128% of their measured size. Real liners and caps are often amorphous, and ours are crystals.", "clean_interface": {"method": "r²SCAN", "surface_cells_of_wire_and_partner": [15, 2], "angle_between_their_shortest_lattice_vectors_deg": 19.5, "wire_strain_percent": 0, "partner_principal_strains_percent": [3.6, 1.5], "wire_thickness_A": 13.0, "partner_thickness_A": 12.1, "wire_atoms_in_a_full_layer": 15, "wire_atoms_added_at_the_interface": 0, "wires_outer_layers": [{"atoms": 15, "spacing_from_the_partners_first_layer_A": 1.93}], "pairs_across_the_interface": {"Mo-N": {"shortest_A": 2.11, "within_2.7_A": {"pairs_per_nm2": 15.2, "mean_A": 2.3}}, "Mo-Si": {"shortest_A": 2.39, "within_3.18_A": {"pairs_per_nm2": 18.0, "mean_A": 2.68}}}, "work_of_parting_one_layer_within_the_wire_J_m2": 5.85, "found_by": "learned potentials' searches over translations and the number of the wire's atoms, with the lowest forms relaxed in r²SCAN. The orientation and termination were chosen, and the interface was kept sharp."}, "in_the_perfect_crystal": [{"defect": "Ta on a site", "searched": {"PET-MAD": {"starts": 5, "forms": 1}, "r²SCAN": {"forms": 1}}, "forms": [{"form": "A", "Ta": {"neighbours_A": {"Mo": [2.75, 2.75, 2.75, 2.75, 2.75, 2.75, 2.75, 2.75, 3.15, 3.15, 3.15, 3.15, 3.15, 3.16]}, "next_atom_beyond_those_A": 4.46, "Voronoi_volume_A3": 15.9, "from_the_nearest_Mo_site_A": 0.0, "Bader_charge_e": 0.61}, "over_the_lowest_form_eV": {"r²SCAN": 0.0}}], "lowest_form_over_the_lowest_state_of_Ta_here_eV": {"r²SCAN": 0.0, "PBEsol": 0.0, "RPBE": 0.0}}, {"defect": "Ta in place of Mo, with one Mo vacancy", "searched": {"PET-MAD": {"starts": 25, "forms": 6, "paths": 16}, "r²SCAN": {"forms": 5, "paths": 3, "further_tops_looked_at": 1}}, "forms": [{"form": "A", "Ta": {"neighbours_A": {"Mo": [2.75, 2.75, 2.75, 2.75, 2.75, 2.75, 2.76, 2.77, 3.15, 3.15, 3.15, 3.15, 3.16, 3.16]}, "next_atom_beyond_those_A": 4.46, "Voronoi_volume_A3": 16.0, "from_the_nearest_Mo_site_A": 0.0, "Bader_charge_e": 0.61}, "emptiest_Mo_site_before_it_was_emptied": {"neighbours_A": {"Mo": [2.73, 2.73, 2.73, 2.73, 2.73, 2.73, 2.73, 2.73, 3.15, 3.15, 3.15, 3.15, 3.15, 3.15]}, "next_atom_beyond_those_A": 4.46, "Voronoi_volume_A3": 15.6}, "nearest_atom_to_that_site_now_A": 2.7, "Ta_to_that_A": 5.22, "over_the_lowest_form_eV": {"r²SCAN": 0.0}}, {"form": "B", "Ta": {"neighbours_A": {"Mo": [2.75, 2.75, 2.75, 2.75, 2.75, 2.75, 2.76, 2.76, 3.15, 3.15, 3.15, 3.15, 3.16, 3.16]}, "next_atom_beyond_those_A": 4.45, "Voronoi_volume_A3": 15.9, "from_the_nearest_Mo_site_A": 0.01, "Bader_charge_e": 0.62}, "emptiest_Mo_site_before_it_was_emptied": {"neighbours_A": {"Mo": [2.73, 2.73, 2.73, 2.73, 2.73, 2.73, 2.73, 2.73, 3.15, 3.15, 3.15, 3.15, 3.15, 3.15]}, "next_atom_beyond_those_A": 4.46, "Voronoi_volume_A3": 15.6}, "nearest_atom_to_that_site_now_A": 2.7, "Ta_to_that_A": 4.44, "over_the_lowest_form_eV": {"r²SCAN": 0.01}}, {"form": "C", "Ta": {"neighbours_A": {"Mo": [2.75, 2.75, 2.75, 2.75, 2.75, 2.75, 2.76, 2.76, 3.15, 3.15, 3.15, 3.16, 3.16, 3.16]}, "next_atom_beyond_those_A": 4.45, "Voronoi_volume_A3": 16.0, "from_the_nearest_Mo_site_A": 0.01, "Bader_charge_e": 0.62}, "emptiest_Mo_site_before_it_was_emptied": {"neighbours_A": {"Mo": [2.73, 2.73, 2.73, 2.73, 2.73, 2.73, 2.73, 2.73, 3.15, 3.15, 3.15, 3.15, 3.15, 3.15]}, "next_atom_beyond_those_A": 4.46, "Voronoi_volume_A3": 15.6}, "nearest_atom_to_that_site_now_A": 2.68, "Ta_to_that_A": 5.45, "over_the_lowest_form_eV": {"r²SCAN": 0.05}}, {"form": "D", "Ta": {"neighbours_A": {"Mo": [2.73, 2.73, 2.73, 2.76, 2.77, 2.77, 2.82, 3.1, 3.1, 3.1, 3.19, 3.19, 3.19]}, "next_atom_beyond_those_A": 4.37, "Voronoi_volume_A3": 17.7, "from_the_nearest_Mo_site_A": 0.08, "Bader_charge_e": 0.65}, "emptiest_Mo_site_before_it_was_emptied": {"neighbours_A": {"Mo": [2.73, 2.73, 2.73, 2.73, 2.73, 2.73, 2.73, 2.73, 3.15, 3.15, 3.15, 3.15, 3.15, 3.15]}, "next_atom_beyond_those_A": 4.46, "Voronoi_volume_A3": 15.6}, "nearest_atom_to_that_site_now_A": 2.65, "Ta_to_that_A": 2.65, "over_the_lowest_form_eV": {"r²SCAN": 0.06}}], "lowest_form_over_the_lowest_state_of_Ta_here_eV": {"r²SCAN": 3.06, "PBEsol": 2.98, "RPBE": 2.76}, "main_hops": [{"hop": 1, "between_forms": ["D", "D"], "atoms_that_move_A": [["Ta", 2.56]], "Ta_at_the_top": {"neighbours_A": {"Mo": [2.7, 2.7, 2.7, 2.7, 2.7, 2.7]}, "next_atom_beyond_those_A": 3.39, "Voronoi_volume_A3": 19.8, "Bader_charge_e": 0.66}, "top_over_its_two_ends_eV": {"r²SCAN": [1.34, 1.34]}, "top_over_the_lowest_form_eV": {"r²SCAN": 1.4}}, {"hop": 2, "between_forms": ["B", "D"], "atoms_that_move_A": [["Mo", 2.68]], "Mo_at_the_top": {"neighbours_A": {"Mo": [2.65, 2.66, 2.66, 2.7, 2.71, 2.71]}, "next_atom_beyond_those_A": 3.19, "Voronoi_volume_A3": 19.3, "Bader_charge_e": 0.11}, "top_over_its_two_ends_eV": {"r²SCAN": [1.41, 1.37]}, "top_over_the_lowest_form_eV": {"r²SCAN": 1.42}}], "lowest_route_in_any_direction": {"hops_in_a_repeat": 7, "repeat_A": 2.74, "highest_hop": 2, "migration_barrier_eV": {"r²SCAN": 1.42, "PBEsol": 1.32, "RPBE": 1.26}}}, {"defect": "Ta as an interstitial, or on a site beside an interstitial Mo atom", "not_calculated": "The learned potential put this defect's forms, and any routes that it found, over 1 eV above another's."}], "at_the_interface": [{"defect": "Ta on a site", "searched": {"PET-MAD": {"starts": 46, "forms": 31}, "r²SCAN": {"forms": 5}}, "forms": [{"form": "A", "Ta": {"height_A": -0.78, "neighbours_A": {"N": [2.12, 2.13]}, "next_atom_beyond_those_A": 2.62, "Voronoi_volume_A3": 14.2, "from_the_nearest_Mo_site_A": 0.06, "Bader_charge_e": 1.27}, "over_the_lowest_form_eV": {"r²SCAN": 0.0}}, {"form": "B", "Ta": {"height_A": -0.64, "neighbours_A": {"N": [2.11]}, "next_atom_beyond_those_A": 2.76, "Voronoi_volume_A3": 16.1, "from_the_nearest_Mo_site_A": 0.14, "Bader_charge_e": 1.03}, "over_the_lowest_form_eV": {"r²SCAN": 0.06}}], "lowest_form_over_the_lowest_state_of_Ta_here_eV": {"r²SCAN": 0.0, "PBEsol": 0.0, "RPBE": 0.0}}, {"defect": "Ta in place of Mo, with one Mo vacancy", "searched": {"PET-MAD": {"starts": 330, "forms": 341, "paths": 546}, "r²SCAN": {"forms": 32, "paths": 22, "further_tops_looked_at": 13}}, "forms": [{"form": "A", "Ta": {"height_A": -0.74, "neighbours_A": {"N": [2.09, 2.23]}, "next_atom_beyond_those_A": 2.61, "Voronoi_volume_A3": 15.0, "from_the_nearest_Mo_site_A": 0.11, "Bader_charge_e": 1.28}, "emptiest_Mo_site_before_it_was_emptied": {"height_A": -0.87, "neighbours_A": {"N": [2.23, 2.56], "Si": [2.61, 2.66], "Mo": [2.72, 2.78, 2.8, 2.81, 2.84, 2.94]}, "next_atom_beyond_those_A": 3.13, "Voronoi_volume_A3": 14.8}, "nearest_atom_to_that_site_now_A": 2.09, "Ta_to_that_A": 2.77, "over_the_lowest_form_eV": {"r²SCAN": 0.0}}, {"form": "B", "Ta": {"height_A": -0.88, "neighbours_A": {"N": [2.16]}, "next_atom_beyond_those_A": 2.72, "Voronoi_volume_A3": 16.5, "from_the_nearest_Mo_site_A": 0.11, "Bader_charge_e": 0.92}, "emptiest_Mo_site_before_it_was_emptied": {"height_A": -1.04, "neighbours_A": {"N": [2.32], "Si": [2.51], "Mo": [2.59, 2.65, 2.66, 2.69, 2.7, 2.8]}, "next_atom_beyond_those_A": 3.11, "Voronoi_volume_A3": 15.3}, "nearest_atom_to_that_site_now_A": 2.26, "Ta_to_that_A": 2.56, "over_the_lowest_form_eV": {"r²SCAN": 1.07}}, {"form": "C", "Ta": {"height_A": -0.91, "neighbours_A": {"N": [2.11]}, "next_atom_beyond_those_A": 2.66, "Voronoi_volume_A3": 17.4, "from_the_nearest_Mo_site_A": 0.1, "Bader_charge_e": 1.01}, "emptiest_Mo_site_before_it_was_emptied": {"height_A": -1.04, "neighbours_A": {"N": [2.29], "Mo": [2.62, 2.62, 2.7, 2.71, 2.8, 2.94, 2.98, 3.04], "Si": [2.67, 2.74]}, "next_atom_beyond_those_A": 3.2, "Voronoi_volume_A3": 15.0}, "nearest_atom_to_that_site_now_A": 2.22, "Ta_to_that_A": 2.81, "over_the_lowest_form_eV": {"r²SCAN": 1.53}}, {"form": "D", "Ta": {"height_A": -0.97, "neighbours_A": {"N": [2.17]}, "next_atom_beyond_those_A": 2.67, "Voronoi_volume_A3": 16.9, "from_the_nearest_Mo_site_A": 0.09, "Bader_charge_e": 0.89}, "emptiest_Mo_site_before_it_was_emptied": {"height_A": -0.99, "neighbours_A": {"N": [2.23], "Si": [2.42], "Mo": [2.65, 2.67, 2.67, 2.7, 2.76, 2.8]}, "next_atom_beyond_those_A": 3.11, "Voronoi_volume_A3": 15.1}, "nearest_atom_to_that_site_now_A": 2.41, "Ta_to_that_A": 2.77, "over_the_lowest_form_eV": {"r²SCAN": 1.65}}, {"form": "E", "Ta": {"height_A": -0.85, "neighbours_A": {"N": [2.25]}, "next_atom_beyond_those_A": 2.71, "Voronoi_volume_A3": 16.0, "from_the_nearest_Mo_site_A": 0.08, "Bader_charge_e": 0.76}, "emptiest_Mo_site_before_it_was_emptied": {"height_A": -3.21, "neighbours_A": {"Mo": [2.58, 2.7, 2.71, 2.71, 2.72, 2.72, 2.74, 2.75, 3.12, 3.14, 3.14, 3.18, 3.19, 3.19]}, "next_atom_beyond_those_A": 4.28, "Voronoi_volume_A3": 15.4}, "nearest_atom_to_that_site_now_A": 2.39, "Ta_to_that_A": 3.25, "over_the_lowest_form_eV": {"r²SCAN": 2.75}}], "lowest_form_over_the_lowest_state_of_Ta_here_eV": {"r²SCAN": 0.82, "PBEsol": 0.94, "RPBE": 0.7}, "main_hops": [{"hop": 1, "between_forms": ["one that isn't listed", "one that isn't listed"], "atoms_that_move_A": [["Mo", 2.73]], "Mo_at_the_top": {"height_A": -1.48, "neighbours_A": {"Si": [2.54], "Mo": [2.6, 2.62, 2.69, 2.73, 2.77, 2.89, 3.02], "Ta": [2.66], "N": [2.83]}, "next_atom_beyond_those_A": 3.45, "Voronoi_volume_A3": 16.8, "Bader_charge_e": -0.03}, "top_over_the_lowest_form_eV": {"r²SCAN": 3.23}}, {"hop": 2, "between_forms": ["E", "B"], "atoms_that_move_A": [["Mo", 2.7]], "Mo_at_the_top": {"height_A": -1.53, "neighbours_A": {"Mo": [2.59, 2.59, 2.63, 2.69, 2.77, 2.88, 3.01], "Si": [2.62], "Ta": [2.86], "N": [2.92]}, "next_atom_beyond_those_A": 3.41, "Voronoi_volume_A3": 17.2, "Bader_charge_e": 0.05}, "top_over_its_two_ends_eV": {"r²SCAN": [0.51, 2.19]}, "top_over_the_lowest_form_eV": {"r²SCAN": 3.26}}, {"hop": 3, "between_forms": ["D", "C"], "atoms_that_move_A": [["Ta", 2.78]], "Ta_at_the_top": {"height_A": -0.88, "neighbours_A": {"N": [2.43, 3.1], "Si": [2.55], "Mo": [2.58, 2.65, 2.77, 2.92]}, "next_atom_beyond_those_A": 3.27, "Voronoi_volume_A3": 19.6, "Bader_charge_e": 0.88}, "top_over_its_two_ends_eV": {"r²SCAN": [1.63, 1.75]}, "top_over_the_lowest_form_eV": {"r²SCAN": 3.28}}], "lowest_route_along_[-111]": {"hops_in_a_repeat": 31, "repeat_A": {"[-111]": 13.64, "[1-12]": 7.72}, "highest_hop": 3, "migration_barrier_eV": {"r²SCAN": 3.28, "PBEsol": 3.06, "RPBE": 2.99}}, "lowest_route_along_[1-12]": {"hops_in_a_repeat": 31, "repeat_A": {"[-111]": 13.64, "[1-12]": 7.72}, "highest_hop": 3, "migration_barrier_eV": {"r²SCAN": 3.28, "PBEsol": 3.06, "RPBE": 2.99}}}, {"defect": "Ta as an interstitial, or on a site beside an interstitial Mo atom", "searched": {"PET-MAD": {"starts": 313, "paths": 1084}, "r²SCAN": {"paths": 24, "further_tops_looked_at": 17}}, "lowest_form_over_the_lowest_state_of_Ta_here_eV": {"r²SCAN": 0.87, "PBEsol": 0.93, "RPBE": 1.0}, "main_hops": [{"hop": 1, "between_forms": ["C", "D"], "atoms_that_move_A": [["Ta", 4.15]], "Ta_at_the_top": {"height_A": 0.42, "neighbours_A": {"N": [2.14, 2.38, 2.7], "Mo": [2.43, 2.51, 2.55], "Si": [2.45, 2.46]}, "next_atom_beyond_those_A": 2.94, "Voronoi_volume_A3": 14.1, "Bader_charge_e": 0.97}, "top_over_its_two_ends_eV": {"r²SCAN": [4.14, 1.36]}, "top_over_the_lowest_form_eV": {"r²SCAN": 4.69}}, {"hop": 2, "between_forms": ["D", "C"], "atoms_that_move_A": [["Ta", 4.15]], "Ta_at_the_top": {"height_A": 0.6, "neighbours_A": {"N": [2.14, 2.18]}, "next_atom_beyond_those_A": 2.46, "Voronoi_volume_A3": 13.7, "Bader_charge_e": 1.26}, "top_over_its_two_ends_eV": {"r²SCAN": [1.41, 4.19]}, "top_over_the_lowest_form_eV": {"r²SCAN": 4.74}}, {"hop": 3, "between_forms": ["E", "B"], "atoms_that_move_A": [["Ta", 2.72], ["Si", 1.07], ["N", 0.89]], "Ta_at_the_top": {"height_A": 0.22, "neighbours_A": {"N": [1.94]}, "next_atom_beyond_those_A": 2.34, "Voronoi_volume_A3": 15.1, "Bader_charge_e": 0.9}}], "lowest_route_along_[-111]": {"hops_in_a_repeat": 10, "repeat_A": {"[-111]": 13.64, "[1-12]": 0.0}, "highest_hop": 3}, "lowest_route_along_[1-12]": {"hops_in_a_repeat": 6, "repeat_A": {"[-111]": 0.0, "[1-12]": 7.72}, "highest_hop": 1, "migration_barrier_eV": {"r²SCAN": 4.69, "PBEsol": 4.56, "RPBE": 4.31}}}], "result": {"in the perfect crystal": {"carried_in_r²SCAN_by": "Ta in place of Mo, with one Mo vacancy", "activation_energy_eV": {"r²SCAN": 4.49, "PBEsol": 4.3, "RPBE": 4.02}}, "along [-111]": {"carried_in_r²SCAN_by": "Ta in place of Mo, with one Mo vacancy", "activation_energy_eV": {"r²SCAN": 4.1, "PBEsol": 4.0, "RPBE": 3.69}}, "along [1-12]": {"carried_in_r²SCAN_by": "Ta in place of Mo, with one Mo vacancy", "activation_energy_eV": {"r²SCAN": 4.1, "PBEsol": 4.0, "RPBE": 3.69}}, "segregation_energy_eV_negative_if_bound": {"r²SCAN": -0.42, "PBEsol": -0.33, "RPBE": -0.36}, "easiest_top_over_the_lowest_state_in_the_perfect_crystal_eV": {"r²SCAN": 3.68, "PBEsol": 3.66, "RPBE": 3.33}, "easiest_direction_less_the_perfect_crystal_eV": {"r²SCAN": -0.39, "PBEsol": -0.3, "RPBE": -0.33}, "agreement": "The methods agree on the sign. In r²SCAN, PBEsol and RPBE the activation energy is lower along the interface. They span 0.09 eV, or 23% of the largest.", "with_the_segregation_energy_counted": {"about": "That difference plus the segregation energy is the change in the activation energy of the flux of Ta, while it's dilute and in equilibrium with the perfect crystal. A strongly bound one soon fills its sites, and then gains less.", "easiest_direction_less_the_perfect_crystal_eV": {"r²SCAN": -0.81, "PBEsol": -0.64, "RPBE": -0.69}, "agreement": "The methods agree on the sign. In r²SCAN, PBEsol and RPBE that flux has a lower activation energy along the interface. They span 0.17 eV, or 21% of the largest."}, "log10_rates": {"about": "The common logarithm of (kT/h) exp(−E/kT), per second, with that activation energy as E. The prefactor is assumed, and entropies and correlation are left out, so it may be off by a few powers of ten.", "at_100_C": {"easiest direction": {"r²SCAN": -42.5, "PBEsol": -41.1, "RPBE": -36.9, "spread": 5.6}, "perfect crystal": {"r²SCAN": -47.8, "PBEsol": -45.2, "RPBE": -41.4, "spread": 6.4}}, "at_400_C": {"easiest direction": {"r²SCAN": -17.5, "PBEsol": -16.8, "RPBE": -14.5, "spread": 3.0}, "perfect crystal": {"r²SCAN": -20.5, "PBEsol": -19.0, "RPBE": -17.0, "spread": 3.5}}}}, "structures": {"of": "Ta in place of Mo, with one Mo vacancy, at the interface, relaxed in r²SCAN", "cell_A": [[0.0, 7.7175, 0.0], [-13.6428, 0.0, 0.0], [-1.589, -1.1952, 25.0863]], "interface_at_z_A": 12.54, "symbols": "Si Si Si N N N N Si Si Si N N N N Si Si Si N N N N Si Si Si N N N N Mo Mo Mo Mo Mo Mo Mo Mo Mo Mo Mo Mo Mo Mo Mo Si Si Si N N N N Si Si Si N N N N Si Si Si N N N N Si Si Si N N N N Si Si Si N N N N Si Si Si N N N N Si Si Si N N N N Si Si Si N N N N Si Si Si N N N N Si Si Si N N N N Si Si Si N N N N Si Si Si N N N N Mo Mo Mo Mo Mo Mo Mo Mo Mo Mo Mo Mo Mo Mo Mo Mo Mo Mo Mo Mo Mo Mo Mo Mo Mo Mo Mo Mo Mo Mo Mo Mo Mo Mo Mo Mo Mo Mo Mo Mo Mo Mo Mo Mo Mo Mo Mo Mo Mo Mo Mo Mo Mo Mo Mo Mo Mo Mo Mo Mo Mo Mo Mo Mo Mo Mo Mo Mo Mo Mo Mo Mo Mo Ta", "lowest_form_A": [[9.63, -4.1, 22.18], [-1.19, -5.26, 22.12], [12.06, -2.25, 22.22], [11.38, -3.87, 22.22], [2.11, -6.22, 22.03], [4.59, -2.75, 22.1], [0.18, -2.31, 22.12], [2.8, -7.81, 22.19], [5.65, -1.38, 22.23], [5.24, -6.07, 22.21], [4.56, -7.69, 22.33], [8.88, -2.52, 22.06], [11.42, -6.69, 22.07], [7.01, -6.26, 22.09], [4.11, -3.5, 23.59], [1.15, -2.23, 23.54], [1.59, -5.35, 23.43], [2.31, -3.69, 23.6], [11.53, -1.48, 23.74], [9.19, -5.05, 23.57], [-0.11, -5.2, 23.43], [10.86, -7.47, 23.51], [8.02, -6.38, 23.5], [8.47, -1.66, 23.51], [9.13, -7.75, 23.43], [4.64, -5.18, 23.58], [2.15, -8.51, 23.64], [6.74, -1.38, 23.62], [0.75, -1.39, 0.42], [13.55, -6.65, 0.54], [12.49, -4.07, 0.39], [3.42, -1.67, 0.67], [2.6, -6.6, 0.42], [1.51, -4.14, 0.4], [6.21, -1.46, 0.73], [5.22, -6.84, 0.3], [4.5, -4.03, 0.4], [8.9, -1.39, 0.49], [7.96, -6.63, 0.38], [7.21, -4.07, 0.36], [11.67, -1.36, 0.4], [10.69, -6.55, 0.6], [9.84, -3.82, 0.47], [9.62, -4.03, 13.42], [-0.53, -4.39, 13.6], [12.01, -2.04, 13.46], [11.41, -3.79, 13.35], [2.1, -6.28, 13.36], [4.53, -2.72, 13.52], [0.01, -2.7, 13.77], [2.74, -7.98, 13.56], [5.63, -1.35, 13.57], [5.13, -6.1, 13.56], [4.48, -7.73, 13.65], [8.95, -2.41, 13.45], [11.3, -6.96, 13.15], [6.89, -6.34, 13.41], [4.04, -3.62, 14.9], [1.21, -2.46, 15.0], [1.64, -5.47, 14.88], [2.3, -3.83, 14.84], [11.54, -1.35, 14.97], [9.09, -4.87, 14.88], [-0.1, -5.25, 15.01], [10.83, -7.48, 14.78], [7.99, -6.25, 14.8], [8.39, -1.57, 14.86], [9.06, -7.66, 14.71], [4.74, -5.22, 15.0], [2.21, -1.03, 15.02], [6.64, -1.42, 14.98], [9.62, -4.02, 16.32], [12.43, -5.27, 16.34], [12.09, -2.23, 16.38], [11.39, -3.84, 16.29], [2.09, -6.3, 16.35], [4.54, -2.8, 16.38], [0.22, -2.39, 16.44], [2.81, -7.9, 16.42], [5.62, -1.4, 16.41], [5.28, -6.08, 16.4], [4.57, -7.7, 16.4], [8.88, -2.42, 16.32], [11.35, -6.66, 16.26], [7.05, -6.24, 16.31], [4.03, -3.64, 17.81], [1.22, -2.4, 17.85], [1.54, -5.44, 17.77], [2.26, -3.82, 17.8], [11.6, -1.38, 17.82], [9.11, -4.86, 17.77], [-0.23, -5.31, 17.79], [10.84, -7.5, 17.74], [8.04, -6.26, 17.75], [8.37, -1.58, 17.78], [9.09, -7.69, 17.73], [4.8, -5.23, 17.84], [2.29, -1.0, 17.87], [6.61, -1.42, 17.84], [9.62, -4.04, 19.24], [12.42, -5.27, 19.22], [12.08, -2.23, 19.28], [11.38, -3.85, 19.24], [2.05, -6.27, 19.22], [4.55, -2.8, 19.25], [0.22, -2.36, 19.28], [2.81, -7.86, 19.29], [5.61, -1.39, 19.29], [5.29, -6.07, 19.28], [4.57, -7.68, 19.32], [8.85, -2.45, 19.22], [11.36, -6.68, 19.2], [7.06, -6.24, 19.21], [4.04, -3.63, 20.7], [1.22, -2.36, 20.71], [1.54, -5.39, 20.63], [2.26, -3.78, 20.72], [11.57, -1.41, 20.73], [9.12, -4.9, 20.68], [-0.22, -5.27, 20.64], [10.84, -7.52, 20.64], [8.04, -6.29, 20.66], [8.37, -1.61, 20.67], [9.08, -7.71, 20.67], [4.79, -5.23, 20.72], [2.29, -8.68, 20.74], [6.61, -1.4, 20.73], [13.47, -2.75, 2.61], [12.56, -0.19, 2.68], [11.66, -5.28, 2.66], [2.56, -2.82, 2.69], [1.65, -0.21, 2.64], [0.73, -5.33, 2.7], [5.33, -2.8, 2.75], [4.39, -0.18, 2.69], [3.48, -5.37, 2.58], [8.04, -2.76, 2.73], [7.14, -7.83, 2.72], [6.23, -5.32, 2.6], [10.75, -2.72, 2.68], [9.83, -0.17, 2.68], [8.94, -5.29, 2.68], [12.56, -4.03, 4.92], [11.66, -1.47, 4.93], [10.75, -6.62, 4.92], [1.64, -4.06, 4.9], [0.73, -1.48, 4.9], [-0.18, -6.61, 4.89], [4.38, -4.07, 4.89], [3.46, -1.48, 4.9], [2.56, -6.63, 4.9], [7.12, -4.06, 4.92], [6.2, -1.48, 4.92], [5.28, -6.62, 4.89], [9.85, -4.04, 4.92], [8.93, -1.48, 4.92], [8.03, -6.62, 4.89], [11.64, -5.34, 7.15], [10.74, -2.76, 7.17], [9.85, -7.91, 7.17], [0.72, -5.34, 7.13], [-0.19, -2.78, 7.16], [12.55, -7.92, 7.16], [3.46, -5.34, 7.11], [2.54, -2.77, 7.12], [1.63, -7.91, 7.12], [6.2, -5.33, 7.12], [5.28, -2.77, 7.12], [4.38, -7.91, 7.11], [8.94, -5.33, 7.15], [8.04, -2.76, 7.14], [7.12, -7.91, 7.15], [10.72, -6.68, 9.42], [9.82, -4.06, 9.42], [8.9, -1.51, 9.46], [-0.23, -6.58, 9.39], [12.54, -4.04, 9.38], [11.61, -1.49, 9.49], [2.54, -6.6, 9.32], [1.66, -4.08, 9.38], [0.73, -1.48, 9.34], [5.28, -6.62, 9.32], [4.37, -4.05, 9.33], [3.46, -1.51, 9.35], [8.0, -6.68, 9.32], [7.09, -4.05, 9.29], [6.2, -1.5, 9.35], [9.79, -7.84, 11.75], [8.8, -5.34, 11.44], [7.96, -2.72, 11.65], [12.54, -7.97, 11.63], [1.62, -7.86, 11.45], [0.71, -5.4, 11.6], [0.06, -2.72, 11.51], [4.43, -7.88, 11.4], [3.41, -5.37, 11.58], [2.61, -2.7, 11.59], [7.13, -7.81, 11.61], [6.18, -5.31, 11.46], [5.33, -2.86, 11.56], [11.5, -5.38, 11.8]], "top_of_the_easiest_route_A": [[9.63, -4.1, 22.18], [-1.19, -5.26, 22.12], [12.06, -2.25, 22.22], [11.38, -3.87, 22.22], [2.11, -6.22, 22.03], [4.59, -2.75, 22.1], [0.18, -2.31, 22.12], [2.8, -7.81, 22.19], [5.65, -1.38, 22.23], [5.24, -6.07, 22.21], [4.56, -7.69, 22.33], [8.88, -2.52, 22.06], [11.42, -6.69, 22.07], [7.01, -6.26, 22.09], [4.11, -3.5, 23.59], [1.15, -2.23, 23.54], [1.59, -5.35, 23.43], [2.31, -3.69, 23.6], [11.53, -1.48, 23.74], [9.19, -5.05, 23.57], [-0.11, -5.2, 23.43], [10.86, -7.47, 23.51], [8.02, -6.38, 23.5], [8.47, -1.66, 23.51], [9.13, -7.75, 23.43], [4.64, -5.18, 23.58], [2.15, -8.51, 23.64], [6.74, -1.38, 23.62], [0.75, -1.39, 0.42], [13.55, -6.65, 0.54], [12.49, -4.07, 0.39], [3.42, -1.67, 0.67], [2.6, -6.6, 0.42], [1.51, -4.14, 0.4], [6.21, -1.46, 0.73], [5.22, -6.84, 0.3], [4.5, -4.03, 0.4], [8.9, -1.39, 0.49], [7.96, -6.63, 0.38], [7.21, -4.07, 0.36], [11.67, -1.36, 0.4], [10.69, -6.55, 0.6], [9.84, -3.82, 0.47], [9.53, -4.21, 13.5], [-0.56, -4.39, 13.46], [11.85, -2.17, 13.63], [11.33, -3.89, 13.4], [2.12, -6.3, 13.34], [4.46, -2.69, 13.51], [-0.06, -2.61, 13.64], [2.77, -8.01, 13.58], [5.63, -1.37, 13.56], [5.13, -6.09, 13.57], [4.5, -7.73, 13.66], [8.95, -2.55, 13.52], [11.27, -7.06, 13.18], [6.87, -6.37, 13.45], [4.0, -3.61, 14.89], [1.14, -2.46, 14.95], [1.6, -5.47, 14.83], [2.24, -3.82, 14.8], [11.46, -1.38, 15.07], [9.06, -4.97, 14.98], [-0.14, -5.18, 14.94], [10.79, -7.51, 14.81], [7.95, -6.33, 14.84], [8.37, -1.64, 14.88], [9.02, -7.72, 14.75], [4.72, -5.21, 15.0], [2.16, -1.04, 15.01], [6.61, -1.46, 14.99], [9.58, -4.06, 16.37], [12.41, -5.27, 16.31], [12.06, -2.26, 16.44], [11.35, -3.86, 16.31], [2.04, -6.3, 16.32], [4.5, -2.8, 16.37], [0.18, -2.4, 16.42], [2.77, -7.9, 16.41], [5.58, -1.41, 16.4], [5.25, -6.09, 16.41], [4.53, -7.71, 16.39], [8.84, -2.47, 16.35], [11.35, -6.68, 16.27], [7.0, -6.28, 16.34], [4.0, -3.64, 17.81], [1.19, -2.41, 17.84], [1.52, -5.44, 17.75], [2.24, -3.83, 17.78], [11.58, -1.39, 17.86], [9.09, -4.89, 17.81], [-0.25, -5.31, 17.76], [10.83, -7.51, 17.75], [8.02, -6.29, 17.77], [8.35, -1.61, 17.79], [9.07, -7.71, 17.74], [4.77, -5.23, 17.84], [2.25, -1.0, 17.86], [6.58, -1.43, 17.84], [9.6, -4.05, 19.26], [12.41, -5.27, 19.21], [12.08, -2.24, 19.3], [11.37, -3.85, 19.25], [2.03, -6.27, 19.2], [4.53, -2.8, 19.25], [0.2, -2.37, 19.28], [2.79, -7.86, 19.28], [5.6, -1.4, 19.29], [5.27, -6.08, 19.29], [4.55, -7.69, 19.31], [8.84, -2.46, 19.23], [11.35, -6.69, 19.2], [7.04, -6.26, 19.23], [4.04, -3.63, 20.7], [1.21, -2.36, 20.7], [1.54, -5.4, 20.62], [2.26, -3.78, 20.71], [11.56, -1.41, 20.74], [9.12, -4.91, 20.69], [-0.23, -5.27, 20.64], [10.84, -7.52, 20.65], [8.03, -6.29, 20.66], [8.36, -1.62, 20.67], [9.08, -7.72, 20.68], [4.78, -5.23, 20.73], [2.28, -8.68, 20.74], [6.6, -1.4, 20.73], [13.48, -2.74, 2.6], [12.58, -0.18, 2.67], [11.68, -5.27, 2.66], [2.56, -2.81, 2.69], [1.66, -0.2, 2.65], [0.74, -5.33, 2.7], [5.33, -2.79, 2.75], [4.4, -0.17, 2.68], [3.49, -5.36, 2.58], [8.05, -2.75, 2.72], [7.14, -7.82, 2.72], [6.24, -5.32, 2.6], [10.76, -2.71, 2.68], [9.84, -0.16, 2.68], [8.94, -5.28, 2.68], [12.59, -4.03, 4.92], [11.68, -1.46, 4.91], [10.77, -6.6, 4.91], [1.66, -4.05, 4.89], [0.76, -1.47, 4.9], [-0.16, -6.61, 4.9], [4.39, -4.05, 4.89], [3.47, -1.47, 4.9], [2.57, -6.61, 4.9], [7.14, -4.04, 4.91], [6.21, -1.46, 4.92], [5.29, -6.6, 4.88], [9.87, -4.04, 4.91], [8.94, -1.46, 4.92], [8.04, -6.6, 4.89], [11.7, -5.31, 7.16], [10.78, -2.73, 7.15], [9.88, -7.89, 7.12], [0.75, -5.32, 7.15], [-0.15, -2.76, 7.15], [12.59, -7.89, 7.14], [3.47, -5.31, 7.13], [2.57, -2.76, 7.13], [1.67, -7.9, 7.12], [6.23, -5.31, 7.11], [5.3, -2.74, 7.12], [4.4, -7.89, 7.11], [8.98, -5.32, 7.13], [8.06, -2.75, 7.13], [7.13, -7.89, 7.13], [10.79, -6.66, 9.4], [9.87, -4.06, 9.35], [8.91, -1.48, 9.38], [-0.16, -6.61, 9.41], [12.59, -4.02, 9.42], [11.65, -1.5, 9.38], [2.61, -6.56, 9.29], [1.63, -4.02, 9.46], [0.78, -1.46, 9.33], [5.34, -6.58, 9.32], [4.41, -4.03, 9.33], [3.5, -1.49, 9.37], [8.04, -6.68, 9.31], [7.12, -4.02, 9.3], [6.24, -1.48, 9.34], [9.98, -7.8, 11.74], [8.94, -5.3, 11.36], [8.03, -2.68, 11.62], [11.57, -5.61, 11.73], [10.69, -2.76, 11.52], [1.8, -7.75, 11.44], [0.72, -5.43, 11.55], [4.51, -7.84, 11.41], [3.46, -5.3, 11.59], [2.71, -2.65, 11.63], [7.2, -7.81, 11.62], [6.27, -5.28, 11.49], [5.32, -2.85, 11.54], [-0.46, -1.25, 11.67]]}, "run_times": ["search for forms and paths on the learned potential PET-MAD, 33 runs (127 to 203 atoms): 2 to 3,267 s each on 8 vCPUs (AMD EPYC, AMD EPYC 9755, Intel Xeon).", "search for forms and paths on the learned potential PET-MAD, 3 runs (201 to 203 atoms): 86 to 9,016 s each on 16 vCPUs (AMD EPYC 9755, Intel Xeon).", "force constants on the learned potential PET-MAD, from which DFT's optimiser starts, 30 runs (201 to 203 atoms): 68 to 504 s each on 8 vCPUs (AMD EPYC, AMD EPYC 9755, Intel Xeon).", "r²SCAN relaxations of forms, paths and saddles in the DFT code, 36 runs (201 to 203 atoms): 11 to 408 s each on one H100.", "r²SCAN single point, with a search for lower electronic states, in the DFT code, 17 runs (127 to 203 atoms): 36 to 72 s each on one H100.", "PBEsol stresses of the perfect crystal, for its lattice, in the DFT code (1 atoms): 5 s on 16 vCPUs (AMD EPYC).", "PBEsol single point, with a search for lower electronic states, in the DFT code, 13 runs (127 to 203 atoms): 25 to 36 s each on one H100.", "RPBE stresses of the perfect crystal, for its lattice, in the DFT code (1 atoms): 4 s on 16 vCPUs (AMD EPYC).", "RPBE single point, with a search for lower electronic states, in the DFT code, 13 runs (127 to 203 atoms): 19 to 30 s each on one H100.", "r²SCAN single point, with a search for lower electronic states, in the DFT code, 9 runs (128 to 201 atoms): 387 to 1,515 s each on 16 vCPUs (AMD EPYC, AMD EPYC 9755, Intel Xeon).", "r²SCAN single point, with a search for lower electronic states, in the DFT code (202 atoms): 45 s on one H200.", "PBEsol single point, with a search for lower electronic states, in the DFT code (202 atoms): 24 s on one H200.", "RPBE single point, with a search for lower electronic states, in the DFT code (202 atoms): 27 s on one H200.", "r²SCAN relaxations of forms, paths and saddles in the DFT code, 8 runs (127 to 128 atoms): 245 to 2,173 s each on 8 vCPUs (AMD EPYC, AMD EPYC 9755, Intel Xeon 6975P-C).", "r²SCAN relaxations of forms, paths and saddles in the DFT code, in which at least one calculation stopped for want of memory: 2,122 s on 8 vCPUs (Intel Xeon Platinum 8488C).", "r²SCAN relaxations of forms, paths and saddles in the DFT code (127 atoms): 621 s on 16 vCPUs (Intel Xeon 6975P-C).", "PBEsol single point, with a search for lower electronic states, in the DFT code (128 atoms): 217 s on 16 vCPUs (AMD EPYC).", "RPBE single point, with a search for lower electronic states, in the DFT code (128 atoms): 160 s on 16 vCPUs (AMD EPYC)."]}